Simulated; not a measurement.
{"formula": "Mg2Sb", "space_group": "I4/mmm", "property": "plasma frequency and Fermi velocity", "method": {"name": "r²SCAN", "program": "The DFT code and BoltzTraP2 26.3.1", "known_error": "In our tests on 28 metals, its plasma frequencies missed the measured ones by 13% in the median and were mostly too high, most of all in the magnets Fe and FeSn, at 1.7 and 2.6 times the measured."}, "notes": ["BoltzTraP2 interpolated the bands from 161 irreducible k-points. The sums over the Fermi surface are at 300 K, without spin–orbit coupling. The plasma frequency is Drude's, unscreened. All electrons are taken to have one mean free path λ, which isn't calculated. Correlations that make electrons heavier are left out."], "values": {"plasma_frequency_eV": 3.13, "rms_fermi_velocity_1e5_m_per_s": 6.62, "resistivity_times_mean_free_path_1e-16_ohm_m2": 34.8, "lowest_plasma_frequency_eV": 2.5, "highest_plasma_frequency_eV": 3.4, "resistivity_times_mean_free_path_along_best_axis_1e-16_ohm_m2": 30.9, "resistivity_times_mean_free_path_along_worst_axis_1e-16_ohm_m2": 46.5}, "structure": {"cell": {"a": 4.356, "c": 14.787}, "sites": [["Mg", "4c", 0, 0.5, 0], ["Mg", "4e", 0, 0, 0.163], ["Sb", "4e", 0, 0, 0.3591]], "relaxed_in": "r²SCAN", "starting_structure": "a guess, made by putting other elements into another crystal's structure, and relaxing or resizing it with learned potentials"}, "ground_state": {"method": "r²SCAN", "program": "dft", "energy_above_hull_meV_per_atom": 75, "magnetic_order": "none"}, "notes_on_the_results": {"notes": ["The plasma frequency is 3.40 eV in the ab plane and 2.50 along c, with a root mean square of 3.13. On their own k-mesh, these sums have 0.20 states per eV and atom at the Fermi level.", "The resistivity times λ is 30.9 × 10⁻¹⁶ Ω m² in the ab plane and 46.5 along c, with a harmonic mean of 34.8."]}, "run_times": {"this_property": ["r²SCAN single point with band energies, 2 runs (6 atoms, 400 k-points): 10 s (bands at 60 k-points) and 13 s (bands at 161 k-points) on 4 vCPUs (AMD EPYC).", "r²SCAN single point with band energies (6 atoms, 400 k-points, bands at 320 k-points): 6 s on 16 vCPUs (AMD EPYC).", "BoltzTraP2, band interpolation and Boltzmann transport, 2 runs (6 atoms): 4 s (3 bands, 60 irreducible k-points) and 7 s (4 bands, 161 irreducible k-points) on 4 vCPUs (AMD EPYC).", "Together these used 3.9 vCPU-minutes."]}}